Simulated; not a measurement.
{"material": "Fd-3m CoAl₂O₄(100) on Fd-3m Co₃O₄(100)", "family": "junctions of semiconductors and insulators", "design": {"substrate": "Co3O4", "film": "CoAl2O4", "fit": 1}, "method": "One abrupt interface between two stoichiometric slabs in vacuum, at 0 K, with the film strained to the substrate. Indices are on the axes of each space group's standard setting. Each crystal was relaxed beforehand in r²SCAN+rVV10 in VASP. The learned potential PET-MAD ranked its faces and endings, and with D3 chose the arrangement, and but for magnetic metals and some other magnets set the film's thinning and inner displacements and each slab's far face, which DFT holds as they are. r²SCAN+rVV10 in our DFT code (PAW, 480 eV, dipole correction) relaxed up to 6 Å on each side of the interface, and the same atoms of each slab alone, for up to three pairs of endings. The values are those of the pair with the highest work of separation less the cost of its two cuts, which is the potential's less what the bare slabs gain in DFT. Band edges are those of the unstrained bulk crystals in HSE06, plus any spin–orbit shift from r²SCAN in VASP, lined up by the atoms' potentials in each slab's middle, and followed to the interface along any field there.", "check_against_measurements": {"summary": "The valence offsets were compared with published measurements on 103 pairs, whatever face was measured, and the conduction offsets on 40, many of them derived from measured gaps. They were 0.91 and 0.93 eV off (root mean square). Half of the valence offsets were within 0.38 eV, but 19 missed by over 1 eV, and the worst by 3.9 eV. Sorted afterwards, those with a face that is said to be made neutral by a partly filled plane, or with a warning of a field, did no better than predicting no change, and those with a gap of over 6 eV were about 1.2 eV off. The work and the dipole are unchecked. About a fifth of the library was added after this comparison: most of its magnets, ordered alloys and semimetals, every crystal of over 24 atoms, and those with Pr, Nd or a noble gas.", "properties": {"valence offset": {"bar": "missed, with a mean error in a change of 0.92 eV, against a bar of 0.35 and 1.76 for predicting no change", "least_change_taken_as_resolved": "0.95 eV"}, "conduction offset": {"bar": "missed, with a mean error in a change of 0.70 eV, against a bar of 0.35 and 1.42 for predicting no change", "least_change_taken_as_resolved": "0.95 eV"}}}, "known_limit": "Our DFT code often warns that a k-mesh, which is shifted off Γ, lacks the crystal's symmetry. For 107 bulk crystals with that warning, the HSE06 gaps were within 0.1 eV of VASP's. Its effect on the slabs is untested.", "warnings": ["HSE06 can miss a magnet's gap by over 1 eV. It makes those of iron(III)'s and chromium(III)'s oxides too wide, and those of manganese(II)'s compounds too narrow.", "Only one relative direction of the two magnets' spins was tried.", "Nothing tests how far the two crystals would react in time, or whether this interface could be grown. Other faces, endings or oxygen contents can give very different values."], "caution": "Some of these results are doubtful; see the notes after them.", "substrate": {"formula": "Co3O4", "space_group": "Fd-3m", "lattice_lengths_A": [8.024, 8.024, 8.024], "face": "(100)", "cells_in_the_ending": 1, "outer_planes_before_relaxing": "CoO₂, Co at 1.1 Å, Co₂O₄ at 2.1 Å (the cut goes through a plane of Co₂O₄, and leaves it partly filled, with CoO₂)", "on_the_relaxed_bare_face": "each element's outermost atom lies at a depth of 0.0 Å for O and 0.3 Å for Co", "space_group_note": "The group is that without the spins. The cell was relaxed in a magnetic order of lower symmetry.", "hse06_gap_eV": 3.2, "r2scan_rvv10_gap_without_spin_orbit_coupling_eV": 1.04, "spin_orbit_coupling_included": false, "bare_ionisation_energy_eV": 7.34, "bare_electron_affinity_eV": 4.14}, "film": {"formula": "CoAl2O4", "space_group": "Fd-3m", "lattice_lengths_A": [8.068, 8.068, 8.068], "face": "(100)", "cells_in_the_ending": 1, "outer_planes_before_relaxing": "AlO₂, Co at 1.1 Å, Al₂O₄ at 2.1 Å (the cut goes through a plane of Al₂O₄, and leaves it partly filled, with AlO₂)", "on_the_relaxed_bare_face": "each element's outermost atom lies at a depth of 0.0 Å for O, 0.7 Å for Al and 1.1 Å for Co", "space_group_note": "The group is that without the spins. The cell was relaxed in a magnetic order of lower symmetry.", "note": "The lattice lengths are the unstrained crystal's, and the bare levels the strained film's.", "hse06_gap_eV": 5.09, "r2scan_rvv10_gap_without_spin_orbit_coupling_eV": 2.26, "spin_orbit_coupling_included": false, "bare_ionisation_energy_eV": 7.93, "bare_electron_affinity_eV": 2.84}, "fit": "1 cell of CoAl₂O₄(100) on 1 of Co₃O₄(100), with [011] along [011], in 32.2 Å² and 140 atoms; the film is strained by −0.5% and −0.5% in the plane and +0.8% along its normal", "values": {"valence_offset_eV": -0.17, "conduction_offset_eV": 1.72, "work_of_separation_J_per_m2": 6.03, "shortest_distance_across_A": 1.89, "interface_dipole_eV": 0.42, "alignment": "straddling (type I), with the lower conduction edge in Co₃O₄ and the higher valence edge in Co₃O₄"}, "standard_errors": {}, "definitions": {"valence_offset_eV": "The film's valence edge less the substrate's.", "conduction_offset_eV": "The film's conduction edge less the substrate's.", "work_of_separation_J_per_m2": "The energy to part the interface into two relaxed slabs, with the film still strained.", "shortest_distance_across_A": "The shortest distance between an atom of the substrate and one of the film.", "interface_dipole_eV": "How far joining raises the film's levels against the substrate's, from where a common vacuum level puts them."}, "search": ["the learned potential PET-MAD, with D3's dispersion, relaxed 128 placings of 2 pairs of endings, and has a work of separation of 5.62 J/m² for this one", "Co₃O₄ ends, before relaxing and in one cell of its face, in CoO₂, Co at 1.1 Å, Co₂O₄ at 2.1 Å (the cut goes through a plane of Co₂O₄, and leaves it partly filled, with CoO₂)", "CoAl₂O₄ ends, before relaxing and in one cell of its face, in AlO₂, Co at 1.1 Å, Al₂O₄ at 2.1 Å (the cut goes through a plane of Al₂O₄, and leaves it partly filled, with AlO₂)", "the potential has no spin, and was given Ni in place of Co and Zn in place of Co", "in the search, magnetic Co₃O₄ kept its bulk's structure throughout"], "other_endings": ["in the same DFT with CoAl₂O₄ ending in another arrangement of the same planes, which ranks 0.00 J/m² behind: valence offset −0.16 eV, conduction offset +1.73 eV, dipole +0.42 eV and work of separation 6.03 J/m², with a bare ionisation energy of 7.92 eV for CoAl₂O₄ and Al–O nearest across (its joined cell's furthest atom, of O, moved 0.04 Å; less sure, for states deep in a bare slab's gap and a rearranged bare slab)", "another pair of endings ties with the first, in this ranking or in the potential's alone, so its values could have come first"], "bonding": "shortest distance across 1.89 Å (Al–O, the film's atom first); contacts within 1.17 times their covalent radii and 0.7 Å of both atoms' shortest: Al–O 12.4 per nm² at 1.89–1.90 Å, O–Co 15.5 per nm² at 1.91–1.93 Å, Co–O 3.1 per nm² at 1.92 Å", "magnetism": ["bulk Co₃O₄ is antiferromagnetic, with 2.5 µB on Co, which came lowest from 2 collinear starts in VASP's r²SCAN before it was relaxed, by 16 meV for each magnetic atom; longer and non-collinear orders weren't tried, and the real crystal's may differ", "in our DFT code's spheres, which differ from VASP's, its magnetic atoms nearest the interface have 2.4 µB on Co, against 2.3 µB on Co at the bare face; inside the slab they have 2.3 µB on Co", "Co₃O₄'s cells are counted as magnetic ones, and its slab's moments needn't cancel", "bulk CoAl₂O₄ is antiferromagnetic, with 2.6 µB on Co, which came lowest from 2 collinear starts in VASP's r²SCAN before it was relaxed, by 16 meV for each magnetic atom; longer and non-collinear orders weren't tried, and the real crystal's may differ", "in our DFT code's spheres, which differ from VASP's, its magnetic atoms nearest the interface have 2.4 µB on Co, against 2.4 µB on Co at the bare face; inside the slab they have 2.4 µB on Co", "CoAl₂O₄'s cells are counted as magnetic ones, and its slab's moments needn't cancel", "with spins started as in the bulk, the joined cell has 0.0 µB, and its parts 0.0"], "moments_of_the_structures_atoms_bohr_magnetons": [-0.51, 0.7, 0.01, -2.51, 0.11, -0.02, -0.04, -0.02, -0.08, -0.07, 2.3, -0.06, -0.06, -0.0, -0.0, 0.04, 0.04, -2.34, 0.05, 0.05, -0.0, -0.0, -0.05, -0.05, 2.33, -0.05, -0.05, -0.0, -0.0, 0.05, 0.05, -2.33, 0.05, 0.05, -0.0, -0.0, -0.05, -0.05, 2.33, -0.05, -0.05, -0.0, -0.0, 0.05, 0.05, -2.33, 0.05, 0.05, 0.0, 0.0, -0.05, -0.05, 2.33, -0.05, -0.05, -0.0, -0.0, 0.05, 0.05, -2.33, 0.05, 0.05, 0.0, 0.0, -0.05, -0.05, 2.34, -0.05, -0.05, -0.0, -0.0, 0.05, 0.05, -2.36, 0.05, 0.01, -0.06, 0.05, 0.11, 0.0, 2.39, -0.05, -0.06, -0.0, -0.0, 0.04, 0.05, -2.42, 0.05, 0.06, -0.0, -0.0, -0.06, -0.06, 2.41, -0.06, -0.06, 0.0, 0.0, 0.06, 0.06, -2.42, 0.06, 0.06, -0.0, 0.0, -0.06, -0.06, 2.42, -0.06, -0.06, -0.0, -0.0, 0.06, 0.06, -2.42, 0.06, 0.06, -0.0, -0.0, -0.06, -0.06, 2.42, -0.06, -0.06, 0.0, 0.0, 0.06, 0.06, -2.41, 0.06, 0.06, -0.0, -0.0, -0.06, -0.06, 2.39, 0.0, 0.05, -0.06], "structure": {"cell_A": [[5.674, 0.0, 0.0], [0.0, 5.674, 0.0], [0.0, 0.0, 56.0]], "symbols": "O Co O Co O O Co Co O O Co O O Co Co O O Co O O Co Co O O Co O O Co Co O O Co O O Co Co O O Co O O Co Co O O Co O O Co Co O O Co O O Co Co O O Co O O Co Co O O Co O O Co Co O O Co O Co O O O Al Co O O Al Al O O Co O O Al Al O O Co O O Al Al O O Co O O Al Al O O Co O O Al Al O O Co O O Al Al O O Co O O Al Al O O Co O O Al Al O O Co Al O O", "substrate_atoms": 77, "positions_from_the_learned_potential_A": [[4.11, 5.67, 7.59], [2.84, 1.42, 7.7], [1.56, 2.84, 7.8], [-0.0, 5.67, 8.7], [2.84, 4.11, 9.6], [2.84, 1.56, 9.6], [1.42, 2.84, 9.7], [4.26, 2.84, 9.7], [-0.0, 1.56, 9.81], [-0.0, 4.11, 9.81], [2.84, 5.67, 10.71], [4.4, 2.84, 11.61], [1.27, 2.84, 11.61], [0.0, 4.26, 11.71], [5.67, 1.42, 11.71], [1.27, 5.67, 11.81], [4.4, 5.67, 11.81], [2.84, 2.84, 12.71], [0.0, 1.27, 13.61], [0.0, 4.4, 13.61], [4.26, 5.67, 13.71], [1.42, -0.0, 13.71], [2.84, 4.4, 13.82], [2.84, 1.27, 13.82], [0.0, 2.84, 14.72], [1.56, -0.0, 15.62], [4.11, -0.0, 15.62], [2.84, 1.42, 15.72], [2.84, 4.26, 15.72], [4.11, 2.84, 15.82], [1.56, 2.84, 15.82], [5.67, -0.0, 16.72], [2.84, 4.11, 17.62], [2.84, 1.56, 17.62], [1.42, 2.84, 17.73], [4.26, 2.84, 17.73], [0.0, 1.56, 17.83], [0.0, 4.11, 17.83], [2.84, -0.0, 18.73], [4.4, 2.84, 19.63], [1.27, 2.84, 19.63], [-0.0, 4.26, 19.73], [-0.0, 1.42, 19.73], [1.27, -0.0, 19.84], [4.4, -0.0, 19.84], [2.84, 2.84, 20.74], [0.0, 1.27, 21.64], [0.0, 4.4, 21.64], [4.26, 5.67, 21.74], [1.42, -0.0, 21.74], [2.84, 4.4, 21.84], [2.84, 1.27, 21.84], [0.0, 2.84, 22.74], [1.56, -0.0, 23.64], [4.11, 5.67, 23.64], [2.84, 1.42, 23.74], [2.84, 4.26, 23.74], [4.11, 2.84, 23.85], [1.56, 2.84, 23.85], [0.0, 0.0, 24.75], [2.84, 4.11, 25.65], [2.84, 1.56, 25.65], [1.42, 2.84, 25.75], [4.26, 2.84, 25.75], [0.0, 1.56, 25.85], [0.0, 4.11, 25.85], [2.84, 5.67, 26.75], [4.4, 2.84, 27.65], [1.27, 2.84, 27.65], [0.0, 4.26, 27.76], [-0.0, 1.42, 27.76], [1.27, 5.67, 27.86], [4.4, 5.67, 27.86], [2.84, 2.84, 28.76], [0.0, 4.4, 29.66], [1.42, 5.67, 29.76], [2.84, 1.27, 29.87], [1.23, 4.5, 47.86], [4.1, 3.08, 48.41], [2.76, 3.77, 47.72], [5.51, 3.03, 47.19], [2.93, 4.34, 46.03], [2.75, 1.12, 46.19], [1.33, 5.56, 46.16], [4.17, 0.05, 45.81], [5.61, 1.25, 46.05], [5.54, 4.42, 45.78], [2.84, 2.65, 44.98], [4.39, 0.07, 44.0], [1.23, 0.01, 44.12], [5.66, 4.27, 43.95], [0.02, 1.43, 43.98], [1.26, 2.83, 43.86], [4.4, 2.83, 43.84], [2.76, 5.67, 42.94], [5.65, 1.57, 42.06], [0.02, 4.1, 42.06], [4.25, 2.83, 41.93], [1.42, 2.83, 41.93], [2.85, 4.1, 41.81], [2.82, 1.57, 41.81], [5.67, 5.67, 40.92], [1.57, 2.85, 40.03], [4.11, 2.81, 40.03], [2.84, 1.41, 39.9], [2.84, 4.25, 39.9], [4.1, 5.65, 39.77], [1.57, 0.01, 39.77], [5.67, 2.83, 38.88], [2.82, 4.4, 38.0], [2.85, 1.27, 38.0], [1.42, 5.67, 37.87], [4.25, 5.67, 37.87], [0.02, 1.27, 37.74], [5.65, 4.4, 37.74], [2.84, 2.83, 36.85], [4.4, 0.01, 35.96], [1.27, 5.65, 35.97], [5.67, 4.25, 35.84], [5.67, 1.41, 35.84], [1.27, 2.81, 35.71], [4.4, 2.85, 35.71], [2.84, 5.67, 34.83], [5.67, 1.57, 33.93], [0.0, 4.1, 33.93], [4.25, 2.84, 33.81], [1.42, 2.83, 33.82], [2.84, 4.1, 33.69], [2.84, 1.57, 33.69], [5.67, 5.67, 32.8], [1.57, 2.83, 31.9], [4.1, 2.83, 31.9], [2.83, 1.42, 31.79], [2.83, 4.25, 31.79], [4.1, 5.67, 31.66], [1.59, 5.67, 31.7], [0.0, 2.84, 30.78], [4.25, 5.67, 29.76], [5.63, 1.27, 29.67], [2.85, 4.38, 29.87]], "relaxed_positions_A": [[4.11, 5.67, 7.59], [2.84, 1.42, 7.7], [1.56, 2.84, 7.8], [0.0, 5.67, 8.7], [2.84, 4.11, 9.6], [2.84, 1.56, 9.6], [1.42, 2.84, 9.7], [4.26, 2.84, 9.7], [0.0, 1.56, 9.81], [0.0, 4.11, 9.81], [2.84, 5.67, 10.71], [4.4, 2.84, 11.61], [1.27, 2.84, 11.61], [0.0, 4.26, 11.71], [5.67, 1.42, 11.71], [1.27, 5.67, 11.81], [4.4, 5.67, 11.81], [2.84, 2.84, 12.71], [0.0, 1.27, 13.61], [0.0, 4.4, 13.61], [4.26, 5.67, 13.71], [1.42, 0.0, 13.71], [2.84, 4.4, 13.82], [2.84, 1.27, 13.82], [0.0, 2.84, 14.72], [1.56, 0.0, 15.62], [4.11, 0.0, 15.62], [2.84, 1.42, 15.72], [2.84, 4.26, 15.72], [4.11, 2.84, 15.82], [1.56, 2.84, 15.82], [5.67, 0.0, 16.72], [2.84, 4.11, 17.62], [2.84, 1.56, 17.62], [1.42, 2.84, 17.73], [4.26, 2.84, 17.73], [0.0, 1.56, 17.83], [0.0, 4.11, 17.83], [2.84, 0.0, 18.73], [4.4, 2.84, 19.63], [1.27, 2.84, 19.63], [0.0, 4.26, 19.73], [0.0, 1.42, 19.73], [1.27, 0.0, 19.84], [4.4, 0.0, 19.84], [2.84, 2.84, 20.74], [0.0, 1.27, 21.64], [0.0, 4.4, 21.64], [4.26, 5.67, 21.74], [1.42, 0.0, 21.74], [2.84, 4.4, 21.84], [2.84, 1.27, 21.84], [0.0, 2.84, 22.74], [1.56, 0.0, 23.64], [4.11, 5.67, 23.64], [2.84, 1.42, 23.74], [2.84, 4.26, 23.74], [4.11, 2.84, 23.85], [1.56, 2.84, 23.85], [0.0, -0.0, 24.75], [2.84, 4.1, 25.64], [2.84, 1.57, 25.64], [1.42, 2.84, 25.75], [4.26, 2.84, 25.75], [0.0, 1.57, 25.86], [0.0, 4.1, 25.86], [2.83, 5.67, 26.75], [4.41, 2.84, 27.65], [1.26, 2.84, 27.65], [-0.0, 4.25, 27.76], [-0.0, 1.42, 27.76], [1.27, 5.67, 27.88], [4.39, 5.67, 27.88], [2.83, 2.84, 28.74], [-0.0, 4.42, 29.67], [1.43, 5.67, 29.78], [2.86, 1.28, 29.89], [1.25, 4.51, 47.88], [4.12, 3.08, 48.43], [2.78, 3.77, 47.75], [5.53, 3.03, 47.22], [2.94, 4.35, 46.06], [2.76, 1.13, 46.22], [1.35, 5.56, 46.19], [4.18, 0.05, 45.83], [5.63, 1.25, 46.07], [5.55, 4.42, 45.81], [2.85, 2.65, 45.0], [4.4, 0.07, 44.03], [1.25, 0.01, 44.15], [5.68, 4.27, 43.97], [0.03, 1.44, 44.0], [1.28, 2.83, 43.88], [4.41, 2.83, 43.86], [2.78, 5.67, 42.96], [5.67, 1.57, 42.09], [0.03, 4.11, 42.09], [4.27, 2.84, 41.96], [1.43, 2.84, 41.96], [2.87, 4.11, 41.83], [2.83, 1.57, 41.83], [5.69, 5.67, 40.94], [1.58, 2.85, 40.05], [4.12, 2.82, 40.06], [2.85, 1.42, 39.93], [2.85, 4.26, 39.93], [4.12, 5.66, 39.8], [1.58, 0.02, 39.8], [5.69, 2.84, 38.91], [2.83, 4.41, 38.02], [2.87, 1.27, 38.02], [1.43, 5.68, 37.89], [4.27, 5.67, 37.89], [0.03, 1.27, 37.77], [5.67, 4.41, 37.77], [2.85, 2.84, 36.88], [4.42, 0.02, 35.99], [1.28, 5.65, 35.99], [5.69, 4.26, 35.86], [5.69, 1.42, 35.86], [1.28, 2.82, 35.73], [4.42, 2.85, 35.73], [2.85, 5.67, 34.84], [5.69, 1.57, 33.95], [0.02, 4.1, 33.95], [4.27, 2.84, 33.83], [1.44, 2.83, 33.83], [2.85, 4.1, 33.7], [2.85, 1.57, 33.7], [5.69, 5.67, 32.81], [1.58, 2.84, 31.92], [4.12, 2.84, 31.92], [2.85, 1.42, 31.79], [2.85, 4.25, 31.79], [4.11, 5.67, 31.68], [1.6, 5.67, 31.7], [0.02, 2.84, 30.77], [4.26, 5.67, 29.77], [5.67, 1.26, 29.67], [2.86, 4.39, 29.89]], "largest_force_eV_per_A": 0.062}, "notes_on_the_results": {"warnings": ["Alone, the slab of Co₃O₄ has states deep in its gap, as a face that isn't fully reconstructed does. Its bare levels, the dipole and the work may therefore be far from a real surface's, and so may the line-up where the crystals hardly bond.", "CoAl₂O₄'s bare levels, and so the dipole, are those of its partly filled plane, and may be far from a real surface's. So may the line-up, where the crystals hardly bond.", "The joined cell has rearranged, moving an atom of O in CoAl₂O₄ by 2.8 Å, and another search could end elsewhere.", "Alone, the slab of CoAl₂O₄ has rearranged, moving an atom of O by 1.7 Å. Its bare levels are that slab's, and the work is measured against it."]}, "run_times": ["structure search with the learned potential PET-MAD and D3 (140 atoms): 685 s on 16 vCPUs (AMD EPYC).", "r²SCAN+rVV10 potentials and edges of a bulk crystal in our DFT code, 2 runs (14 atoms): 10 to 15 s each on 16 vCPUs (AMD EPYC).", "HSE06 band edges of a bulk crystal in our DFT code, 2 runs (14 atoms): 31 to 35 s each on 16 vCPUs (AMD EPYC).", "r²SCAN+rVV10 relaxation of a slab in our DFT code, 7 runs (63 to 140 atoms): 344 to 4,300 s each on 16 vCPUs (AMD EPYC, Intel Xeon).", "r²SCAN+rVV10 single point of a slab in our DFT code, 5 runs (63 to 140 atoms): 40 to 2,202 s each on 16 vCPUs (AMD EPYC, Intel Xeon)."]}